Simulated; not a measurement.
{"series": "Adsorption of SiHMe3 on β-Si₃N₄(0001)", "what_changes": "how the surface is ended", "about": "These values are gathered from the members' own records, and the series may have further members that aren't given here. A pair of members is compared in the methods that have both. The methods disagree on it if two put it in opposite orders, each by more than any stated margin, and it's otherwise too close to tell if one is within that margin. Signs are counted likewise. A percentage is null where the mean size is within the margin. Agreement between methods doesn't show that they're right.", "quantities": [{"quantity": "adsorption energy, in eV", "methods_and_checks": ["Plane-wave PAW DFT, with one adsorbate in a periodic slab's cell. A learned potential proposed the poses, r²SCAN+rVV10 relaxed the best, and the other functionals took its lowest structure, which they relaxed again on metals and left as it was elsewhere, so another form may be lower in them. Each value is for the lowest structure found in which the adsorbate stays whole, counted from the clean slab and the free adsorbate, and is negative for binding. A member that reacted in every start, or in effect in its lowest structure, is missing. Reactions weren't searched for and no barrier was calculated, so a member with no remark on a lower product may be only metastable too. Members can also differ in their cell, as each one's coverage shows, and unlike surfaces in their slab's thickness and in how fully they're ended."], "members": [{"member": "bare β-Si₃N₄(0001)", "note": "0.7 per nm²; H bonded to the surface's Si at 1.60 Å; counted from a metastable form of the clean slab; the search also met a lower product of a reaction, at -4.33 eV in r²SCAN+rVV10; its class is unchecked against measurements", "r²SCAN+rVV10": -1.49, "rev-vdW-DF2": -1.37, "RPBE-D3": -1.34, "HSE06-D3": -1.63, "ωB97M-V": -1.5}, {"member": "β-Si₃N₄(0001) with 6.0 F and 6.0 NH per nm²", "note": "0.7 per nm²; no bond to the surface; its class is unchecked against measurements", "r²SCAN+rVV10": -0.56, "rev-vdW-DF2": -0.49, "RPBE-D3": -0.54, "HSE06-D3": -0.63, "ωB97M-V": -0.61}, {"member": "β-Si₃N₄(0001) with 6.0 NH₂ and 6.0 NH per nm²", "note": "0.7 per nm²; no bond to the surface; its class is unchecked against measurements", "r²SCAN+rVV10": -0.42, "rev-vdW-DF2": -0.36, "RPBE-D3": -0.45, "HSE06-D3": -0.47, "ωB97M-V": -0.44}, {"member": "β-Si₃N₄(0001) with 6.0 OH and 6.0 NH per nm²", "note": "0.7 per nm²; no bond to the surface; counted from a metastable form of the clean slab; its class is unchecked against measurements", "r²SCAN+rVV10": -0.58, "rev-vdW-DF2": -0.49, "RPBE-D3": -0.56, "HSE06-D3": -0.64, "ωB97M-V": -0.64}], "agreement": {"margin": 0.05, "all methods": {"on_each_member's_sign": {"agree": 4, "disagree": 0}, "on_each_pair's_order": {"agree": 5, "disagree": 0, "too_close_to_tell": 1}}, "rev-vdW-DF2 against r²SCAN+rVV10": {"on_each_member's_sign": {"agree": 4, "disagree": 0}, "on_each_pair's_order": {"agree": 5, "disagree": 0, "too_close_to_tell": 1}, "mean_difference": 0.085, "mean_absolute_difference_as_percent_of_the_mean_size": 11.1, "mean_absolute_difference_in_changes_between_members_as_percent_of_their_mean_size": 6.2}, "RPBE-D3 against r²SCAN+rVV10": {"on_each_member's_sign": {"agree": 4, "disagree": 0}, "on_each_pair's_order": {"agree": 5, "disagree": 0, "too_close_to_tell": 1}, "mean_difference": 0.04, "mean_absolute_difference_as_percent_of_the_mean_size": 7.2, "mean_absolute_difference_in_changes_between_members_as_percent_of_their_mean_size": 16.7}, "HSE06-D3 against r²SCAN+rVV10": {"on_each_member's_sign": {"agree": 4, "disagree": 0}, "on_each_pair's_order": {"agree": 5, "disagree": 0, "too_close_to_tell": 1}, "mean_difference": -0.08, "mean_absolute_difference_as_percent_of_the_mean_size": 10.5, "mean_absolute_difference_in_changes_between_members_as_percent_of_their_mean_size": 8.7}, "ωB97M-V against r²SCAN+rVV10": {"on_each_member's_sign": {"agree": 4, "disagree": 0}, "on_each_pair's_order": {"agree": 5, "disagree": 0, "too_close_to_tell": 1}, "mean_difference": -0.035, "mean_absolute_difference_as_percent_of_the_mean_size": 4.6, "mean_absolute_difference_in_changes_between_members_as_percent_of_their_mean_size": 5.6}}}]}